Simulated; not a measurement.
{"formula": "ZrPt3Al2", "space_group": "P6_3/mmc", "property": "plasma frequency and Fermi velocity", "method": {"name": "r²SCAN", "program": "The DFT code and BoltzTraP2 26.3.1", "known_error": "In our tests on 28 metals, its plasma frequencies missed the measured ones by 13% in the median and were mostly too high, most of all in the magnets Fe and FeSn, at 1.7 and 2.6 times the measured."}, "notes": ["BoltzTraP2 interpolated the bands from 1408 irreducible k-points. The sums over the Fermi surface are at 300 K, without spin–orbit coupling. The plasma frequency is Drude's, unscreened. All electrons are taken to have one mean free path λ, which isn't calculated. Correlations that make electrons heavier are left out."], "structure": {"cell": {"a": 4.28, "c": 12.212}, "sites": [["Zr", "2b", 0, 0, 0.25], ["Pt", "2a", 0, 0, 0], ["Pt", "4f", "1/3", "2/3", 0.1324], ["Al", "4f", "1/3", "2/3", 0.578]], "relaxed_in": "r²SCAN", "starting_structure": "a guess, made by putting other elements into another crystal's structure, and relaxing or resizing it with learned potentials"}, "values": {"plasma_frequency_eV": 4.12, "rms_fermi_velocity_1e5_m_per_s": 5.56, "resistivity_times_mean_free_path_1e-16_ohm_m2": 17.1, "lowest_plasma_frequency_eV": 3.41, "highest_plasma_frequency_eV": 4.43, "resistivity_times_mean_free_path_along_best_axis_1e-16_ohm_m2": 15.5, "resistivity_times_mean_free_path_along_worst_axis_1e-16_ohm_m2": 21.4}, "ground_state": {"method": "r²SCAN", "program": "dft", "energy_above_hull_meV_per_atom": 18, "magnetic_order": "none"}, "notes_on_the_results": {"notes": ["The plasma frequency is 4.43 eV in the ab plane and 3.41 along c, with a root mean square of 4.12. On their own k-mesh, these sums have 0.34 states per eV and atom at the Fermi level.", "The resistivity times λ is 15.5 × 10⁻¹⁶ Ω m² in the ab plane and 21.4 along c, with a harmonic mean of 17.1."]}, "run_times": {"this_property": ["r²SCAN single point with band energies (12 atoms, 324 k-points, bands at 48 k-points): 15 s on 4 vCPUs (AMD EPYC).", "r²SCAN single point with band energies, 9 runs (12 atoms, 324 k-points): from 11 s (bands at 108 k-points) to 23 s (bands at 546 k-points) on 16 vCPUs (AMD EPYC), summing to 2.5 min.", "BoltzTraP2, band interpolation and Boltzmann transport, 5 runs (12 atoms, 8 bands): from 5 s (48 irreducible k-points) to 25 s (1,408 irreducible k-points) on 4 vCPUs (AMD EPYC), summing to 50 s.", "Together these used 44 vCPU-minutes."]}}